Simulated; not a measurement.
{"property": "nucleation of a metal on a surface: a small cluster, flat against heaped", "metal": "Sb", "atoms": 2, "substrate": "bare θ-TaN(0001), ending in Ta", "series": ["Sb clusters on bare θ-TaN(0001), ending in Ta, by the number of atoms", "Clusters of 2 atoms on bare θ-TaN(0001), ending in Ta, by the metal", "Clusters of 2 Sb atoms, by the substrate"], "slab": "The slab was cut from the bulk crystal, with 7 atomic layers, and Ta outermost on both sides. The lowest 3 are held at the bulk's places. Its cell has 84 atoms. θ-TaN has the structure of WC, and isn't the usual hexagonal phase, ε. Barrier films are mostly cubic or amorphous.", "method": "Plane-wave PAW DFT, with a dipole correction, a 3×3 k-mesh and 0.15 eV of Gaussian smearing, from which the energies are extrapolated to none. PBEsol (cutoff 510 eV) chose the structures. r²SCAN+rVV10 (510 eV) and RPBE (510 eV) relaxed those again wherever they give a value, with no wider search. All are on r²SCAN+rVV10's lattice. In the DFT code each final energy had a search for lower electronic states with collinear spins, which doesn't try every magnetic order. There is no spin–orbit, zero-point or thermal term, and no vibrations were calculated. The free atom is in each method's lowest state, which needn't be the real atom's.", "search": "The learned potentials PET-MAD-S v1.6.0 and PET-OMat-S v1.0.0 (with D3) and a third one relaxed 326 random, grown and altered starts, and any that split or came within 4.3 Å of its periodic image was dropped. PBEsol at 450 eV on a 2×2 k-mesh shifted off Γ began to relax 11 of their low structures, and went on with 6, of which 3 had the full settings. A potential also chose some of the relaxations' steps, but every structure here ends on DFT's own forces (at most 0.06 eV/Å, or 0.08 in the other relaxed methods).", "definitions": "A cluster is heaped if an atom sits on top of others, or stands over 1.2 Å above one and clearly further from the slab, so an upright one counts. Any other is called flat, and can be tilted, puckered or even three-dimensional. Either may be a saddle. One under which a bond of the slab has parted counts apart, as reacted. Reactions, alloying and defects weren't searched for. But for their difference, the energies are of the lower of flat and heaped, and a positive binding is a gain.", "known_errors": "This method missed our own marks against measurements. In r²SCAN+rVV10, dimers' binding on metals had a median error of 47% (0.09 eV; always guessing the measured median gives 34%), too strong in 6 of 14, with the right sign in 10 of 11 changes over 0.1 eV. Lone atoms' binding, nearly all on metals, had a median error of 26% (0.53 eV; always guessing the measured median gives 15%), too strong in 21 of 26, with the right sign in 48 of 62 changes over 0.1 eV. Whether the flat cluster of six is the lower gave the observed wetting in 50 of 59 pairs, and wrongly said 'wets' in 9 and 'does not wet' in 0, while guessing that metals alone are wetted gets 50. No nitride, silica or passivated face was among these. A search of twice the effort from another seed, on 25 random pairs of this sort, ended over 0.1 eV lower for 8 of 129 structures and as much higher for 1 (by at most 1.2 eV, or 11% of that one's binding against free atoms). It found 6 forms that the first hadn't, and missed 3. With a denser mesh (and a metal one layer thicker) or a wider sheet, the binding per atom of 12 clusters of four against free atoms moved by at most 0.09 eV (2%). Heaped less flat moved by at most 0.11 eV (10% of its mean size), but for one case whose new search missed the lowest heap, by 2.0 eV.", "doubts": ["Some of these results are doubtful; see the notes after them."], "energies_eV": {"heaped less flat, for the whole cluster (positive if flat is lower)": {"PBEsol": 3.84}, "binding per atom, against lone adatoms": {"PBEsol": -0.19}, "binding of the last atom, against a lone adatom": {"PBEsol": -0.38}, "binding per atom, against free atoms": {"PBEsol": 5.11}}, "changes_of_form": ["In r²SCAN+rVV10 the flat cluster fell apart.", "In RPBE the flat cluster fell apart."], "structures_in_PBEsol": {"surface_cell_ang": [[10.15, 0.0], [-5.07, 8.79]], "flat": {"shape": "a line", "raised_atoms": 0, "distances_between_neighbours_ang": [3.64], "each_atom's_nearest_in_the_slab_ang": ["Ta 2.73, Ta 2.78, Ta 3.01", "Ta 2.73, Ta 2.77, Ta 3.03"], "heights_over_the_clean_slab's_highest_atom_but_H_ang": [2.23, 2.23], "largest_move_of_a_slab_atom_but_H_ang": 0.09, "bader_charge_e": -0.96, "atoms'_Hirshfeld_moments_muB": [0.0, 0.0], "moment_of_the_cell_muB": 0.0, "work_function_eV": 5.02, "binding_within_the_cluster_lifted_off_and_frozen_eV": 0.92, "binding_of_that_frozen_cluster_to_the_slab_eV": 9.31, "distance_to_its_periodic_image_ang": 7.2, "atoms_from_its_middle_ang": ["Sb -1.57 0.92 0.00", "Sb 1.57 -0.92 0.00"], "nearest_slab_atoms_ang": ["Ta 3.10 -0.57 -2.23", "Ta -2.07 2.42 -2.23", "Ta 0.43 -2.11 -2.23", "Ta -2.07 -0.67 -2.23", "Ta 0.49 0.88 -2.19"]}, "heaped": {"shape": "a line", "raised_atoms": 1, "distances_between_neighbours_ang": [2.66], "each_atom's_nearest_in_the_slab_ang": ["Ta 5.03", "Ta 2.77, Ta 2.81, Ta 2.82"], "heights_over_the_clean_slab's_highest_atom_but_H_ang": [4.81, 2.18], "largest_move_of_a_slab_atom_but_H_ang": 0.07, "bader_charge_e": -0.46, "atoms'_Hirshfeld_moments_muB": [1.3, 0.0], "moment_of_the_cell_muB": 1.7, "work_function_eV": 4.56, "binding_within_the_cluster_lifted_off_and_frozen_eV": 3.29, "binding_of_that_frozen_cluster_to_the_slab_eV": 3.09, "distance_to_its_periodic_image_ang": 10.1, "atoms_from_its_middle_ang": ["Sb 0.15 -0.12 1.31", "Sb -0.15 0.12 -1.31"], "nearest_slab_atoms_ang": ["Ta -1.00 1.62 -3.49", "Ta -1.00 -1.44 -3.49", "Ta 1.64 0.09 -3.49"]}}, "lone_adatom": {"binding_against_the_free_atom_eV": {"PBEsol": 5.3, "r²SCAN+rVV10": 5.1, "RPBE": 4.39}, "in_PBEsol": {"each_atom's_nearest_in_the_slab_ang": ["Ta 2.81, Ta 2.81, Ta 2.81"], "heights_over_the_clean_slab's_highest_atom_but_H_ang": [2.21], "largest_move_of_a_slab_atom_but_H_ang": 0.05, "bader_charge_e": -0.52, "atoms'_Hirshfeld_moments_muB": [0.0], "moment_of_the_cell_muB": 0.0, "work_function_eV": 5.08}}, "free_atom's_unpaired_electrons": {"PBEsol": 3.0, "r²SCAN+rVV10": 3.0, "RPBE": 3.0}, "clean_slab_in_PBEsol": {"work_function_eV": 5.13}, "notes_on_the_results": {"doubts": ["The program questioned the state or energy of the heaped cluster in r²SCAN+rVV10 (unconfirmed_state) and the clean slab in r²SCAN+rVV10 (lower_energy_magnetic_state, unconfirmed_state).", "The clean slab is magnetic in r²SCAN+rVV10, which may be an artefact, and the energies there include whatever of that magnetism the metal quenches."]}, "run_times": ["relaxations with a learned potential, and not DFT, 4 runs (85 to 86 atoms): 1 to 12 s each on one shared H100.", "search for a cluster's structures on the learned potential PET-MAD-S v1.6.0, 2 runs (85 to 86 atoms): 146 to 244 s each on 8 vCPUs (Intel Xeon).", "search for a cluster's structures on the learned potential PET-OMat-S v1.0.0, 2 runs (85 to 86 atoms): 124 to 197 s each on 8 vCPUs (Intel Xeon).", "PBEsol points of a first look at a cluster, in the DFT code, 4 runs (85 to 86 atoms): 70 to 229 s each on 8 vCPUs (AMD EPYC, Intel Xeon).", "PBEsol points of a first look at a cluster (first steps chosen on PET-OMat-S v1.0.0, corrected to them), in the DFT code, 11 runs (85 to 86 atoms): 73 to 344 s each on 8 vCPUs (AMD EPYC, AMD EPYC 9755, Intel Xeon).", "PBEsol points that relax a cluster (first steps chosen on PET-OMat-S v1.0.0, corrected to them), in the DFT code, 4 runs (86 atoms): 112 to 548 s each on 8 vCPUs (AMD EPYC, AMD EPYC 9755).", "PBEsol points that relax a cluster, with the search for lower states (first steps chosen on PET-OMat-S v1.0.0, corrected to them), in the DFT code, 3 runs (85 to 86 atoms): 566 to 4,189 s each on 16 vCPUs (AMD EPYC, AMD EPYC 9755, Intel Xeon).", "PBEsol points that relax a cluster, with the search for lower states, in the DFT code (86 atoms): 5,495 s on 16 vCPUs (Intel Xeon).", "r²SCAN+rVV10 points that relax a cluster, with the search for lower states (first steps chosen on PET-OMat-S v1.0.0, corrected to them), in the DFT code, 2 runs (85 to 86 atoms): 4,758 to 8,485 s each on 16 vCPUs (Intel Xeon).", "RPBE points that relax a cluster, with the search for lower states (first steps chosen on PET-OMat-S v1.0.0, corrected to them), in the DFT code, 2 runs (85 to 86 atoms): 572 to 965 s each on 16 vCPUs (AMD EPYC, Intel Xeon 6975P-C).", "PBEsol single points of a cluster lifted off its slab, with the search for lower states, in the DFT code, 2 runs (2 atoms): 27 to 30 s each on 8 vCPUs (Intel Xeon).", "r²SCAN+rVV10 points that relax a cluster, with the search for lower states, in the DFT code (86 atoms): 4,456 s on 16 vCPUs (AMD EPYC).", "RPBE points that relax a cluster, with the search for lower states, in the DFT code (86 atoms): 1,105 s on 16 vCPUs (AMD EPYC).", "r²SCAN+rVV10 relaxation of a clean slab (84 atoms): 3,767 s on 16 vCPUs (AMD EPYC).", "PBEsol relaxation of a clean slab, 2 runs (84 atoms): 87 to 429 s each on 16 vCPUs (AMD EPYC).", "test of whether clusters break a slab's bonds, on the learned potential PET-MAD-S v1.6.0 (88 atoms): 114 s on 4 vCPUs (AMD EPYC).", "test of whether clusters break a slab's bonds, on the learned potential PET-OMat-S v1.0.0 (88 atoms): 64 s on 4 vCPUs (Intel Xeon).", "drawing of a cluster's random starts, 8 runs (85 to 88 atoms): 2 to 4 s each on 4 vCPUs (AMD EPYC, Intel Xeon).", "PBEsol points of a first look at a cluster (first steps chosen on PET-MAD-S v1.6.0, corrected to them), in the DFT code, 2 runs (85 atoms): 153 to 159 s each on 8 vCPUs (AMD EPYC 9755).", "PBEsol points that relax a cluster (first steps chosen on PET-MAD-S v1.6.0, corrected to them), in the DFT code (85 atoms): 207 s on 8 vCPUs (AMD EPYC).", "RPBE relaxation of a clean slab, 2 runs (84 atoms): 118 to 482 s each on 16 vCPUs (AMD EPYC).", "PBEsol single point of a clean slab, with the search for lower states, in the DFT code (84 atoms): 392 s on 16 vCPUs (AMD EPYC).", "PBEsol states of a free atom in the DFT code (1 atoms): 46 s on 8 vCPUs (Intel Xeon).", "r²SCAN+rVV10 single point of a clean slab, with the search for lower states, in the DFT code (84 atoms): 2,877 s on 16 vCPUs (AMD EPYC).", "r²SCAN+rVV10 states of a free atom in the DFT code (1 atoms): 122 s on 8 vCPUs (AMD EPYC).", "RPBE single point of a clean slab, with the search for lower states, in the DFT code (84 atoms): 492 s on 16 vCPUs (AMD EPYC).", "RPBE states of a free atom in the DFT code (1 atoms): 24 s on 8 vCPUs (Intel Xeon)."]}